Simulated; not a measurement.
{"formula": "SrV2O6", "space_group": "C222", "property": "orbital make-up of the electronic states", "method": {"name": "r²SCAN, with Löwdin's projections of the states", "program": "our DFT code", "known_error": "In our tests on 61 crystals, our DFT code and VASP agreed within 0.05 eV on a centre and 1 point on a share nine times in ten, but another choice of orbitals often changes a share by 10 to 60% of itself, and typically moves a centre by 0.1 eV, or by 0.3 for an early metal's d and 0.7 for a metal's p."}, "notes": ["Our DFT code projects the states on free atoms' orbitals, made orthogonal by Löwdin's method, and our own script averages over energy, so counts and shares are approximate.", "A shell's centre is the mean energy of the middle 80% of its filled states, over all its element's atoms, and its marks are the means around their 10% and 90% points. Its count includes its share of the bonds, so a formally empty shell has one too.", "What a shell has below the lowest energy that is counted, as in the 2s bands of N, O and F, is left out, so its count can be short.", "Energies are from the valence-band top, and states are counted down to −12 eV. A shell may have gaps between its marks, so its centre is a mean and needn't be a level. Weight in a distant band can pull a mark far out, and the centre too.", "The shares of the highest filled and the lowest empty state are means over any states that are degenerate with them. Those within 0.3 eV can differ, since a flatter band nearby can outweigh that state.", "The rest of the states lies in shells that aren't named, such as most elements' outer s, or in no orbital, as between the atoms. Most metals' empty p shells aren't projected on, so their neighbours' counts and shares take in part of that weight.", "The empty d shell of Sr is projected on for the shares, and not for the counts.", "The d shell of Sr is wide enough to take in part of the neighbours' states, so its weight in the filled states can be too high.", "The remaining notes are on the crystal's structure and ground state.", "In our tests on thirteen oxides of pentavalent V, the gap in r²SCAN was from 13% narrower than the measured one to 30% wider, and more often wider."], "structure": {"cell": {"a": 8.253, "b": 12.369, "c": 7.64}, "sites": [["Sr", "2a", 0, 0, 0], ["Sr", "4h", 0, 0.1708, 0.5], ["V", "4k", 0.25, 0.25, 0.9222], ["V", "8l", 0.184, 0.4298, 0.2598], ["O", "4j", 0, 0.5, 0.239], ["O", "8l", 0.0865, 0.2373, 0.8015], ["O", "8l", 0.1604, 0.0105, 0.7002], ["O", "8l", 0.1786, 0.3425, 0.4202], ["O", "8l", 0.2435, 0.3702, 0.0547]], "relaxed_in": "r²SCAN", "starting_structure": "a guess, made by putting other elements into another crystal's structure, and relaxing or resizing it with learned potentials"}, "values": {"filled_shells": {"V 3d": {"electrons_per_atom": 2.9, "centre_eV": -2.9, "lower_mark_eV": -4.1, "upper_mark_eV": -1.4}, "O 2p": {"electrons_per_atom": 4.8, "centre_eV": -1.87, "lower_mark_eV": -3.7, "upper_mark_eV": -0.3}}, "shares_within_0.3_eV_of_the_valence_band_top_percent": {"O 2p": 96, "V 3d": 1, "Sr 4d": 1, "the rest": 1}, "shares_within_0.3_eV_of_the_conduction_band_bottom_percent": {"V 3d": 77, "O 2p": 17, "Sr 4d": 2, "the rest": 4}, "shares_of_the_highest_filled_state_percent": {"O 2p": 97, "V 3d": 1, "the rest": 1}, "shares_of_the_lowest_empty_state_percent": {"V 3d": 79, "O 2p": 15, "Sr 4d": 2, "the rest": 4}}, "ground_state": {"method": "r²SCAN", "program": "our DFT code", "energy_above_hull_meV_per_atom": 0, "magnetic_order": "none"}, "run_times": {"this_property": ["Our DFT code, r²SCAN single point with density of states, 2 runs (27 atoms, 4×4×4 k-mesh, 8×8×8 k-mesh for the density of states): 87 to 96 s each on 16 vCPUs (AMD EPYC).", "Of these, the runs added for the analysis of the shells (methods run: r²SCAN) used 26 vCPU-minutes.", "Of these, the runs added for the analysis of the band edges (methods run: r²SCAN) used 23 vCPU-minutes.", "A calculation may also rest on runs that weren't added for it."]}}